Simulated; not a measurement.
{"formula": "Zr2Ta3Ru", "space_group": "P6_3/mmc", "property": "orbital make-up of the electronic states", "method": {"name": "r²SCAN, with Löwdin's projections of the states", "program": "our DFT code", "known_error": "In our tests on 61 crystals, our DFT code and VASP agreed within 0.05 eV on a centre and 1 point on a share nine times in ten, but another choice of orbitals often changes a share by 10 to 60% of itself, and typically moves a centre by 0.1 eV, or by 0.3 for an early metal's d and 0.7 for a metal's p."}, "notes": ["Our DFT code projects the states on free atoms' orbitals, made orthogonal by Löwdin's method, and our own script averages over energy, so counts and shares are approximate.", "A shell's centre is the mean energy of the middle 80% of its filled states, over all its element's atoms, and its marks are the means around their 10% and 90% points. Its count includes its share of the bonds, so a formally empty shell has one too.", "Energies are from the Fermi level, and states are counted down to −12 eV, or −17 for Zr 4d and Ta 5d. A shell may have gaps between its marks, so its centre is a mean and needn't be a level. Weight in a distant band can pull a mark far out, and the centre too.", "Densities of states are of both spins, and are converged to about 5%, except beside narrow peaks and in dips. Those at the Fermi level are averaged over about 0.1 eV, so beside a steep edge they take in its tail.", "The rest of the states lies in shells that aren't named, such as most elements' outer s, or in no orbital, as between the atoms. Most metals' empty p shells aren't projected on, so their neighbours' counts and shares take in part of that weight.", "These states are calculated without spin–orbit coupling, which would split Ta 5d."], "values": {"filled_shells": {"Zr 4d": {"electrons_per_atom": 3.0, "centre_eV": -1.43, "lower_mark_eV": -3.7, "upper_mark_eV": -0.3}, "Ta 5d": {"electrons_per_atom": 4.0, "centre_eV": -1.87, "lower_mark_eV": -3.9, "upper_mark_eV": -0.4}, "Ru 4d": {"electrons_per_atom": 7.3, "centre_eV": -2.84, "lower_mark_eV": -4.1, "upper_mark_eV": -1.3}}, "states_at_the_fermi_level_per_eV_per_atom": 0.49, "mean_states_per_eV_per_atom_in_ranges_from_the_fermi_level": {"−1.5 to 0 eV": 1.23, "−0.3 to 0 eV": 0.86, "0 to 0.3 eV": 0.43, "0 to 1.5 eV": 0.79}, "shares_at_the_fermi_level_percent": {"Ta 5d": 54, "Zr 4d": 25, "Ru 4d": 6, "the rest": 15}, "states_at_the_fermi_level_per_eV_per_atom_of_its_element": {"Zr 4d": 0.37, "Ta 5d": 0.53, "Ru 4d": 0.18}}, "structure": {"cell": {"a": 5.616, "c": 8.469}, "sites": [["Zr", "4f", "1/3", "2/3", 0.0607], ["Ta", "6h", 0.8322, 0.6644, 0.25], ["Ru", "2a", 0, 0, 0]], "relaxed_in": "r²SCAN", "starting_structure": "a guess, made by putting other elements into another crystal's structure, and relaxing or resizing it with learned potentials"}, "ground_state": {"method": "r²SCAN", "program": "our DFT code", "energy_above_hull_meV_per_atom": 0, "magnetic_order": "none"}, "notes_on_the_results": {"notes": ["Within 1.5 eV of the Fermi level the density of states, per eV and atom and averaged over about 0.1 eV, is highest (1.85) at −0.85 eV. It stays above half of that from −1.33 to −0.18 eV. Within 1.5 eV of the Fermi level it is lowest (0.42) at +0.15 eV."]}, "run_times": {"this_property": ["Our DFT code, r²SCAN single point with density of states (12 atoms, 245 k-points, 1,568-point k-mesh for the density of states): 15 s on 16 vCPUs (AMD EPYC)."]}}